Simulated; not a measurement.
{"formula": "CaNb4O11", "space_group": "P6_322", "property": "Raman spectrum", "method": {"name": "harmonic modes at Γ, from force constants, Born charges and Raman tensors by perturbation theory in r²SCAN, with Placzek's formula for a powder's areas at 532 nm and 300 K, off resonance", "program": "The DFT code, with our own scripts for the modes, their symmetries and their areas", "known_error": "In our tests on 40 insulators, half of 110 measured Raman lines were met within 1.4%, and nine in ten within 7%; the line of largest area was the one that is measured strongest in 8 of 10 crystals (whose spectra we took from memory), and no efficiency was set against a measured one."}, "notes": ["Strongest means of largest area. Widths aren't calculated, and a narrow line may stand taller.", "Only a few kinds of bond are examined in naming a mode's motion, so it may also stretch others.", "Polar modes are given at their transverse frequencies, with only the Raman area that is scattered within about 15 cm⁻¹ of those. Their longitudinal and oblique waves scatter at other frequencies, and are left out of the lines, the total and the shares.", "The remaining notes are on the crystal's structure and ground state.", "In a wide-gap oxide of Ti, V, Nb, Ta, Mo or W, the gap in r²SCAN is typically 0 to 15% below the measured edge of absorption, by our tests."], "caution": "Some of these results are doubtful; see the notes after them.", "structure": {"cell": {"a": 6.235, "c": 12.281}, "sites": [["Ca", "2c", "1/3", "2/3", 0.25], ["Nb", "2d", "1/3", "2/3", 0.75], ["Nb", "6g", 0.6426, 0, 0], ["O", "4f", "1/3", "2/3", 0.0345], ["O", "6g", 0.2436, 0, 0], ["O", "12i", 0.0546, 0.4368, 0.6553]], "relaxed_in": "r²SCAN", "starting_structure": "a guess, made by putting other elements into another crystal's structure, and relaxing or resizing it with learned potentials"}, "values": {"lines_allowed_by_symmetry": 37, "strongest_line_cm-1": 153, "strongest_line_percent_of_area": 19, "strongest_line_efficiency_1e-9_per_cm_per_sr": 290, "total_efficiency_1e-9_per_cm_per_sr": 1500, "lines": [{"frequency_cm-1": 76, "symmetry": "E2", "area_percent_of_strongest": "<1", "kinetic_energy_and_motion": "Nb 81%, O 18%"}, {"frequency_cm-1": 103, "symmetry": "E1", "area_percent_of_strongest": 25, "kinetic_energy_and_motion": "Nb 81%"}, {"frequency_cm-1": 119, "symmetry": "E2", "area_percent_of_strongest": 18, "kinetic_energy_and_motion": "Nb 54%, Ca 31%, O 16%"}, {"frequency_cm-1": 121, "symmetry": "E1", "area_percent_of_strongest": 7, "kinetic_energy_and_motion": "Nb 66%, O 18%, Ca 17%"}, {"frequency_cm-1": 153, "symmetry": "E2", "area_percent_of_strongest": 100, "kinetic_energy_and_motion": "O 58%, Nb 32%"}, {"frequency_cm-1": 179, "symmetry": "E1", "area_percent_of_strongest": 17, "kinetic_energy_and_motion": "O 93%"}, {"frequency_cm-1": 186, "symmetry": "E1", "area_percent_of_strongest": 4, "kinetic_energy_and_motion": "O 43%, Ca 37%, Nb 20%"}, {"frequency_cm-1": 192, "symmetry": "E2", "area_percent_of_strongest": 70, "kinetic_energy_and_motion": "O 74%, Nb 24%"}, {"frequency_cm-1": 204, "symmetry": "E2", "area_percent_of_strongest": "<1", "kinetic_energy_and_motion": "O 46%, Ca 38%, Nb 16%"}, {"frequency_cm-1": 214, "symmetry": "A1", "area_percent_of_strongest": 51, "kinetic_energy_and_motion": "O 98%"}, {"frequency_cm-1": 216, "symmetry": "E2", "area_percent_of_strongest": 11, "kinetic_energy_and_motion": "O 54%, Nb 42%"}, {"frequency_cm-1": 230, "symmetry": "A1", "area_percent_of_strongest": 14, "kinetic_energy_and_motion": "Nb 84%, O 16%"}, {"frequency_cm-1": 231, "symmetry": "E1", "area_percent_of_strongest": 5, "kinetic_energy_and_motion": "O 48%, Ca 26%, Nb 26%"}, {"frequency_cm-1": 253, "symmetry": "E2", "area_percent_of_strongest": "<1", "kinetic_energy_and_motion": "O 63%, Nb 23%"}, {"frequency_cm-1": 280, "symmetry": "E1", "area_percent_of_strongest": "<1", "kinetic_energy_and_motion": "O 83%, Nb 17%"}, {"frequency_cm-1": 313, "symmetry": "E2", "area_percent_of_strongest": 2, "kinetic_energy_and_motion": "O 90%"}, {"frequency_cm-1": 318, "symmetry": "E1", "area_percent_of_strongest": 3, "kinetic_energy_and_motion": "O 75%, Nb 24%"}, {"frequency_cm-1": 319, "symmetry": "A1", "area_percent_of_strongest": 8, "kinetic_energy_and_motion": "O 95%"}, {"frequency_cm-1": 345, "symmetry": "E2", "area_percent_of_strongest": 6, "kinetic_energy_and_motion": "Nb 58%, O 42%"}, {"frequency_cm-1": 355, "symmetry": "E1", "area_percent_of_strongest": "<1", "kinetic_energy_and_motion": "O 63%, Nb 37%"}, {"frequency_cm-1": 373, "symmetry": "E1", "area_percent_of_strongest": 9, "kinetic_energy_and_motion": "O 97%"}, {"frequency_cm-1": 386, "symmetry": "E2", "area_percent_of_strongest": 5, "kinetic_energy_and_motion": "O 91%; stretches Nb–O"}, {"frequency_cm-1": 396, "symmetry": "E2", "area_percent_of_strongest": 12, "kinetic_energy_and_motion": "O 61%, Nb 39%"}, {"frequency_cm-1": 420, "symmetry": "E1", "area_percent_of_strongest": 4, "kinetic_energy_and_motion": "O 59%, Nb 41%; stretches Nb–O"}, {"frequency_cm-1": 461, "symmetry": "E2", "area_percent_of_strongest": "<1", "kinetic_energy_and_motion": "O 97%; stretches Nb–O"}, {"frequency_cm-1": 463, "symmetry": "E1", "area_percent_of_strongest": "<1", "kinetic_energy_and_motion": "O 94%; stretches Nb–O"}, {"frequency_cm-1": 474, "symmetry": "A1", "area_percent_of_strongest": 4, "kinetic_energy_and_motion": "O 91%"}, {"frequency_cm-1": 481, "symmetry": "E2", "area_percent_of_strongest": 3, "kinetic_energy_and_motion": "O 95%; stretches Nb–O"}, {"frequency_cm-1": 530, "symmetry": "A1", "area_percent_of_strongest": 51, "kinetic_energy_and_motion": "O 100%"}, {"frequency_cm-1": 548, "symmetry": "E1", "area_percent_of_strongest": 6, "kinetic_energy_and_motion": "O 90%; stretches Nb–O"}, {"frequency_cm-1": 586, "symmetry": "E1", "area_percent_of_strongest": 3, "kinetic_energy_and_motion": "O 98%; stretches Nb–O"}, {"frequency_cm-1": 608, "symmetry": "E2", "area_percent_of_strongest": 9, "kinetic_energy_and_motion": "O 98%; stretches Nb–O"}, {"frequency_cm-1": 634, "symmetry": "E1", "area_percent_of_strongest": 3, "kinetic_energy_and_motion": "O 99%; stretches Nb–O"}, {"frequency_cm-1": 645, "symmetry": "E2", "area_percent_of_strongest": 50, "kinetic_energy_and_motion": "O 99%; stretches Nb–O"}, {"frequency_cm-1": 852, "symmetry": "E1", "area_percent_of_strongest": "<1", "kinetic_energy_and_motion": "O 100%; stretches Nb–O"}, {"frequency_cm-1": 858, "symmetry": "E2", "area_percent_of_strongest": 8, "kinetic_energy_and_motion": "O 99%; stretches Nb–O"}, {"frequency_cm-1": 874, "symmetry": "A1", "area_percent_of_strongest": 2, "kinetic_energy_and_motion": "O 100%; stretches Nb–O"}], "optical_modes_by_where_symmetry_allows_them": {"Raman": "6A1 + 16E2", "infrared": "9A2", "Raman and infrared": "15E1", "neither Raman nor infrared": "8B1 + 8B2"}, "mean_electronic_permittivity": 5.51}, "ground_state": {"method": "r²SCAN", "program": "dft", "energy_above_hull_meV_per_atom": 2, "magnetic_order": "none"}, "notes_on_the_results": {"notes": ["The line at 192 cm⁻¹ is 70% as strong as the strongest, so the calculation's error could make them change places.", "For the three strongest lines, the sites with at least 15% of the kinetic energy are: Nb2 (28%), O3 (27%) and O2 (27%) in the E2 line at 153 cm⁻¹; O2 (51%), O3 (21%) and Nb2 (19%) in the E2 line at 192 cm⁻¹; O3 (91%) in the A1 line at 214 cm⁻¹. An element's sites are numbered in the structure's order.", "A separate calculation of its harmonic spectrum, by frozen waves, found no imaginary mode at its own wavevectors."]}, "run_times": {"this_property": ["r²SCAN DFPT Γ-point phonons, permittivity and Born charges with their ground state (32 atoms, 32 k-points, further k-points of its own for the field's response): 65 s on 16 vCPUs (AMD EPYC).", "r²SCAN DFPT Γ-point phonons with their ground state (32 atoms, 108 k-points): 3.1 min on 16 vCPUs (AMD EPYC).", "r²SCAN DFPT Raman tensors and χ⁽²⁾ with their ground state (32 atoms, 18 k-points, 75-point k-mesh for the density and further k-points of its own for the field's response): 2.8 min on 16 vCPUs (AMD EPYC).", "Together these used 1.9 vCPU-hours."]}}